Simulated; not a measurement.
{"formula": "Fr2Rh3O4", "space_group": "Fmmm", "property": "orbital make-up of the electronic states", "method": {"name": "r²SCAN, with Löwdin's projections of the states", "program": "our DFT code", "known_error": "In our tests on 61 crystals, our DFT code and VASP agreed within 0.05 eV on a centre and 1 point on a share nine times in ten, but another choice of orbitals often changes a share by 10 to 60% of itself, and typically moves a centre by 0.1 eV, or by 0.3 for an early metal's d and 0.7 for a metal's p."}, "notes": ["Our DFT code projects the states on free atoms' orbitals, made orthogonal by Löwdin's method, and our own script averages over energy, so counts and shares are approximate.", "A shell's centre is the mean energy of the middle 80% of its filled states, over all its element's atoms, and its marks are the means around their 10% and 90% points. Its count includes its share of the bonds, so a formally empty shell has one too.", "What a shell has below the lowest energy that is counted, as in the 2s bands of N, O and F, is left out, so its count can be short.", "Energies are from the Fermi level, and states are counted down to −12 eV. A shell may have gaps between its marks, so its centre is a mean and needn't be a level. Weight in a distant band can pull a mark far out, and the centre too.", "Densities of states are of both spins, and are converged to about 5%, except beside narrow peaks and in dips. Those at the Fermi level are averaged over about 0.1 eV, so beside a steep edge they take in its tail.", "The empty d shell of Fr isn't projected on, though those of Ca, Sr and Ba are. So the other atoms' figures take in part of that weight, and can read up to about a fifth higher than they would beside one of those three.", "The rest of the states lies in shells that aren't named, such as most elements' outer s, or in no orbital, as between the atoms. Most metals' empty p shells aren't projected on, so their neighbours' counts and shares take in part of that weight.", "The values leave out spin–orbit coupling.", "The remaining notes are on the crystal's structure and ground state.", "Nearly all the compounds of Fr from which the hull is built are copies of like elements' compounds, so a missing competing phase is likelier than usual."], "structure": {"cell": {"a": 5.332, "b": 9.171, "c": 16.294}, "sites": [["Fr", "8i", 0, 0, 0.3487], ["Rh", "4a", 0, 0, 0], ["Rh", "8e", 0.25, 0.25, 0], ["O", "16m", 0, 0.167, 0.0815]], "relaxed_in": "r²SCAN", "starting_structure": "a guess, made by putting other elements into another crystal's structure, with its cell estimated from like compounds, by learned potentials and a fit to DFT's volumes"}, "values": {"filled_shells": {"Rh 4d": {"electrons_per_atom": 7.7, "centre_eV": -2.96, "lower_mark_eV": -6.5, "upper_mark_eV": -1.1}, "O 2p": {"electrons_per_atom": 4.9, "centre_eV": -4.92, "lower_mark_eV": -7.0, "upper_mark_eV": -1.8}}, "states_at_the_fermi_level_per_eV_per_atom": 0.25, "mean_states_per_eV_per_atom_in_ranges_from_the_fermi_level": {"−1.5 to 0 eV": 0.59, "−0.3 to 0 eV": 0.3, "0 to 0.3 eV": 0.27, "0 to 1.5 eV": 0.22}, "shares_at_the_fermi_level_percent": {"Rh 4d": 73, "O 2p": 22, "the rest": 5}, "states_at_the_fermi_level_per_eV_per_atom_of_its_element": {"Rh 4d": 0.55, "O 2p": 0.12}}, "ground_state": {"method": "r²SCAN", "program": "our DFT code", "energy_above_hull_meV_per_atom": 0, "magnetic_order": "none"}, "notes_on_the_results": {"notes": ["Within 1.5 eV of the Fermi level the density of states, per eV and atom and averaged over about 0.1 eV, is highest (3.34) at the lower end of that range. Unaveraged, it is under 0.002, as in a gap or a very light band, from about +0.88 to +1.53 eV."]}, "run_times": {"this_property": ["Our DFT code, r²SCAN single point with density of states (9 atoms, 8×8×8 k-mesh, 15×15×15 k-mesh for the density of states): 33 s on 16 vCPUs (AMD EPYC)."]}}